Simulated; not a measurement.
{"formula": "SnV3S6", "space_group": "P6_3/mcm", "property": "altermagnetism and spin splitting", "method": {"name": "r²SCAN", "program": "dft", "known_error": "Its classing of a given order agreed with a second analysis for all 137 antiferromagnets in our tests, so it is as sure as the calculated order and structure."}, "notes": ["These values belong to the calculated collinear order, which may well not be the real one, and another order would have others.", "The values leave out spin–orbit coupling.", "The remaining notes are on the crystal's structure and ground state.", "r²SCAN can choose the wrong magnetic order, or give one to a crystal that really has none."], "caution": "The crystal's structure or ground state is in some doubt; see the notes after the results.", "structure": {"cell": {"a": 5.64, "c": 14.331}, "sites": [["Sn", "2b", 0, 0, 0], ["V", "2a", 0, 0, 0.25], ["V", "4c", "1/3", "2/3", 0.25], ["S", "12k", 0.3325, 0, 0.1485]], "relaxed_in": "r²SCAN", "starting_structure": "a guess, made by putting other elements into another crystal's structure, and relaxing or resizing it with learned potentials"}, "values": {"is_altermagnet": false, "largest_spin_moment_within_a_sphere_μB": 1.09, "best_other_order_less_best_altermagnet_meV_per_magnetic_atom": -11}, "ground_state": {"method": "r²SCAN", "program": "dft", "energy_above_hull_meV_per_atom": 75, "magnetic_order": "antiferromagnetic"}, "notes_on_the_results": {"notes": ["In the calculated order, spins are opposed in 1/3 of the V1–V2 pairs at 3.26 Å and in 2/3 of the V2–V2 pairs at 3.26 Å. An element's sites are numbered as they come in the structure. The real crystal's pattern can be another.", "It isn't an altermagnet, since a translation takes one spin's atoms to the other's, which makes the two spins' bands the same at every k-point. Of the orders that were searched, the best altermagnet lies 11 meV per V higher. That compares the best order of each sort on the structure and k-points of the search's rougher runs, and so leaves out what each gains by relaxing.", "The remaining notes are on the crystal's structure and ground state.", "In its magnetic order, a distortion shifts atoms by up to 0.02 Å, which is averaged out in the structure that is given.", "Calculated moments can open a gap as narrow as this crystal's in one that is really a metal, as r²SCAN's do in TaSe₂, though a real gap may also be wider."]}}